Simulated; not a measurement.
{"series": "Ordered monolayers: R–SH → RS* + ½ H₂; bare Ag(111); 2.78 molecules per nm²", "what_changes": "the tail", "about": "These values are gathered from the members' own records, and the series may have further members that aren't given here. A pair of members is compared in the methods that have both. The methods disagree on it if two put it in opposite orders, each by more than any stated margin, and it's otherwise too close to tell if one is within that margin. Signs are counted likewise. A percentage is null where the mean size is within the margin. Agreement between methods doesn't show that they're right.", "quantities": [{"quantity": "the energy of the equation, per molecule, in eV", "methods_and_checks": ["Plane-wave PAW DFT in VASP 6.6.1, at 0 K with no vibrations. rev-vdW-DF2 relaxed the structures, and r²SCAN+rVV10, optB88-vdW and BEEF-vdW are single points on those. These calculations missed our marks against measured monolayers, as their changes of work function are off by 69 to 87%, mostly too negative, and their energies are unchecked. A second, harder search of 55 random layers found a packing over 0.1 eV lower for 3 of them, by up to 0.3 eV (16%). It moved their changes of work function, which depend strongly on the packing, by about 0.14 eV (12%) on average, and by up to 1.6 eV."], "members": [{"member": "R = 1H,1H,2H,2H-perfluorohexyl", "rev-vdW-DF2": -1.12, "r²SCAN+rVV10": -1.4, "optB88-vdW": -1.41, "BEEF-vdW": -0.84}, {"member": "R = pentafluorophenyl", "rev-vdW-DF2": -1.03, "r²SCAN+rVV10": -1.29, "optB88-vdW": -1.21, "BEEF-vdW": -0.71}, {"member": "R = 1H,1H,2H,2H-perfluorodecyl", "rev-vdW-DF2": -1.35, "r²SCAN+rVV10": -1.74, "optB88-vdW": -1.87, "BEEF-vdW": -1.16}], "agreement": {"margin": 0.1, "all methods": {"on_each_member's_sign": {"agree": 3, "disagree": 0}, "on_each_pair's_order": {"agree": 2, "disagree": 0, "too_close_to_tell": 1}}, "r²SCAN+rVV10 against rev-vdW-DF2": {"on_each_member's_sign": {"agree": 3, "disagree": 0}, "on_each_pair's_order": {"agree": 2, "disagree": 0, "too_close_to_tell": 1}, "mean_difference": -0.31, "mean_absolute_difference_as_percent_of_the_mean_size": 26.6, "mean_absolute_difference_in_changes_between_members_as_percent_of_their_mean_size": 40.6}, "optB88-vdW against rev-vdW-DF2": {"on_each_member's_sign": {"agree": 3, "disagree": 0}, "on_each_pair's_order": {"agree": 2, "disagree": 0, "too_close_to_tell": 1}, "mean_difference": -0.33, "mean_absolute_difference_as_percent_of_the_mean_size": 28.3, "mean_absolute_difference_in_changes_between_members_as_percent_of_their_mean_size": 106.2}, "BEEF-vdW against rev-vdW-DF2": {"on_each_member's_sign": {"agree": 3, "disagree": 0}, "on_each_pair's_order": {"agree": 2, "disagree": 0, "too_close_to_tell": 1}, "mean_difference": 0.263, "mean_absolute_difference_as_percent_of_the_mean_size": 22.6, "mean_absolute_difference_in_changes_between_members_as_percent_of_their_mean_size": 40.6}}}, {"quantity": "the change of work function, in eV", "methods_and_checks": ["Plane-wave PAW DFT in VASP 6.6.1, at 0 K with no vibrations. rev-vdW-DF2 relaxed the structures, and r²SCAN+rVV10, optB88-vdW and BEEF-vdW are single points on those. These calculations missed our marks against measured monolayers, as their changes of work function are off by 69 to 87%, mostly too negative, and their energies are unchecked. A second, harder search of 55 random layers found a packing over 0.1 eV lower for 3 of them, by up to 0.3 eV (16%). It moved their changes of work function, which depend strongly on the packing, by about 0.14 eV (12%) on average, and by up to 1.6 eV."], "members": [{"member": "R = 1H,1H,2H,2H-perfluorohexyl", "rev-vdW-DF2": 0.34, "r²SCAN+rVV10": 0.41, "optB88-vdW": 0.37, "BEEF-vdW": 0.52}, {"member": "R = pentafluorophenyl", "rev-vdW-DF2": 0.72, "r²SCAN+rVV10": 0.76, "optB88-vdW": 0.81, "BEEF-vdW": 0.92}, {"member": "R = 1H,1H,2H,2H-perfluorodecyl", "rev-vdW-DF2": 0.39, "r²SCAN+rVV10": 0.46, "optB88-vdW": 0.42, "BEEF-vdW": 0.56}], "agreement": {"margin": 0.3, "all methods": {"on_each_member's_sign": {"agree": 3, "disagree": 0}, "on_each_pair's_order": {"agree": 1, "disagree": 0, "too_close_to_tell": 2}}, "r²SCAN+rVV10 against rev-vdW-DF2": {"on_each_member's_sign": {"agree": 3, "disagree": 0}, "on_each_pair's_order": {"agree": 1, "disagree": 0, "too_close_to_tell": 2}, "mean_difference": 0.06, "mean_absolute_difference_as_percent_of_the_mean_size": 12.4, "mean_absolute_difference_in_changes_between_members_as_percent_of_their_mean_size": null}, "optB88-vdW against rev-vdW-DF2": {"on_each_member's_sign": {"agree": 3, "disagree": 0}, "on_each_pair's_order": {"agree": 2, "disagree": 0, "too_close_to_tell": 1}, "mean_difference": 0.05, "mean_absolute_difference_as_percent_of_the_mean_size": 10.3, "mean_absolute_difference_in_changes_between_members_as_percent_of_their_mean_size": null}, "BEEF-vdW against rev-vdW-DF2": {"on_each_member's_sign": {"agree": 3, "disagree": 0}, "on_each_pair's_order": {"agree": 2, "disagree": 0, "too_close_to_tell": 1}, "mean_difference": 0.183, "mean_absolute_difference_as_percent_of_the_mean_size": 37.9, "mean_absolute_difference_in_changes_between_members_as_percent_of_their_mean_size": null}}}]}